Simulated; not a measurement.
{"title": "Cl dissolved in ScAl, between its sites and at its vacancies", "series": ["Cl in intermetallic compounds, at vacancies", "Cl in intermetallic compounds, between the sites", "Light impurities in ScAl, at Al vacancies", "Light impurities in ScAl, at Sc vacancies", "Light impurities in ScAl, between the sites"], "method": "Plane-wave PAW DFT in VASP 6.6.1, in a neutral periodic cell of the ideal crystal, of fixed size, with no spin–orbit coupling. The supercells have no spin, though PBEsol tested the guest's main structures for a moment. The learned potentials PET-OMat-S 1.0 and PET-MAD-S 1.6 proposed structures and shaped the optimiser's steps, and give none of the values. r²SCAN relaxed them with quicker settings: a coarse 2×2×2 k-mesh, a smearing of 0.2 eV, a cutoff of 400 eV, and softer PAW datasets, some with fewer semicore shells. Those also gave the guest's force constants, by central differences with the host held still. Its final energies are single points at 500 eV, with the recommended or harder datasets, on a 4×4×4 mesh in the coarse mesh's density (Harris's energy), extrapolated from a smearing of 0.1 eV to none. For those each structure was given any symmetry that it had within 0.1 Å, and stretched to those datasets' lattice, which was relaxed at 800 eV. r²SCAN+rVV10, PBEsol and RPBE gave single points at those structures on the coarse mesh, stretched to each one's own lattice (for r²SCAN+rVV10 only to first order, by the pressure), and take r²SCAN's correction for the mesh and its force constants. Each relaxed its own gases and elements.", "search": "Each potential relaxed the guest from starts all over the crystal and within 2.8 Å of each vacancy, and shook the lowest forms. Forms with a neighbour of another element in the vacancy, and the guest at that neighbour's site, were also sought. r²SCAN screened the unlike low ones by single points, and relaxed the likeliest. A lower form can be missed, and the guest meets no other defect or guest. Twenty random cases were searched again, harder and from another seed but with the same potentials. They gave no lower interstitial, and one trap that was 0.04 eV lower. ", "definitions": "A solution energy is that of putting one guest atom in the crystal, in the lowest form found, and is positive where that costs energy. It's static unless it has the zero-point energies, of the guest and the gas alone. At a vacancy the guest may take the empty site or lie beside it, and the removed atom joins its own pure element (face-centred cubic Al; hexagonal close-packed Sc), so those energies are lower in a crystal that is poor in that element, and the sites are not for one equilibrium. A binding energy is that gained when an interstitial guest meets a vacancy that is already there. A solubility is the guests per host atom in equilibrium with 1 bar of each named gas, for an ideal gas and guests that don't meet. Above about −2 it only says how far the guest's activity must fall for the solution to be dilute, and any compound that the guest forms with the host would cap it. Values at a temperature count the guest's own harmonic vibrations and its equivalent places, but not the host's vibrations, expansion, melting or changes of phase, which can be worth a decade or two. A relaxation volume is the defect's swelling of the crystal at a fixed shape: the rise in the cell's pressure times its volume, over the bulk modulus for an even scaling of the perfect crystal. A free crystal's can differ much where the crystal is anisotropic or its atoms shift under pressure, and a small one even in sign. The strain energy is roughly what the even swelling would release, and hasn't been taken off.", "known_errors": "We found no sound measurement for this sort of guest and host, so these values are unchecked. In tests, a still finer mesh moved solution and binding energies by up to 0.07 eV (6%) in eight cases, harder datasets at 600 eV by up to 0.04 eV (1%) in six, and a self-consistent density moved five solution energies by up to 0.03 eV (1%). Seventeen metals' vacancies were within 3% of a second program's. The fine mesh's own correction can be 0.6 eV (20 to 60%), so the other methods, which borrow it, aren't wholly independent. The cell's size wasn't tested. Relaxation volumes come from the coarse mesh, and were up to 12% off for five interstitials, and probably about 20% for copper's vacancy, though one doubtful test gave 50%.", "host": {"name": "ScAl", "structure": "CsCl type", "space_group": "Pm-3m (221)", "r²SCAN lattice constants, Å": [3.372, 3.372, 3.372], "r²SCAN bulk modulus, under a uniform stretch with no relaxation, GPa": 83, "supercell": "108 sites, about 14 Å or more from their images", "formation energy, eV per atom": {"r²SCAN": -0.48, "r²SCAN+rVV10": -0.49, "PBEsol": -0.46, "RPBE": -0.43}, "r²SCAN mean Bader charges, e": {"Sc": 1.28, "Al": -1.28}}, "forms": {"as an interstitial": {"solution energy, eV": {"from Cl₂ gas": {"static": {"r²SCAN": 0.85, "r²SCAN+rVV10": 0.68, "PBEsol": 0.72, "RPBE": 1.26}, "with zero-point energies": {"r²SCAN": 0.89, "r²SCAN+rVV10": 0.72, "PBEsol": 0.76, "RPBE": 1.3}}, "from HCl, leaving H₂": {"static": {"r²SCAN": 1.82, "r²SCAN+rVV10": 1.65, "PBEsol": 1.65, "RPBE": 2.17}, "with zero-point energies": {"r²SCAN": 1.83, "r²SCAN+rVV10": 1.66, "PBEsol": 1.66, "RPBE": 2.18}}}, "agreement": "r²SCAN, r²SCAN+rVV10, PBEsol and RPBE put the static solution energy from Cl₂ gas from 0.68 to 1.26 eV, a spread of 68% of r²SCAN's value.", "log₁₀ of the solubility in this form": {"under Cl₂": {"100 °C": {"r²SCAN": -16.5, "r²SCAN+rVV10": -14.3, "PBEsol": -14.7, "RPBE": -22.2}, "400 °C": {"r²SCAN": -11.2, "r²SCAN+rVV10": -10.0, "PBEsol": -10.2, "RPBE": -14.3}, "800 °C": {"r²SCAN": -8.7, "r²SCAN+rVV10": -7.9, "PBEsol": -8.1, "RPBE": -10.6}}, "under HCl and H₂": {"100 °C": {"r²SCAN": -29.8, "r²SCAN+rVV10": -27.5, "PBEsol": -27.5, "RPBE": -34.6}, "400 °C": {"r²SCAN": -18.8, "r²SCAN+rVV10": -17.5, "PBEsol": -17.5, "RPBE": -21.4}, "800 °C": {"r²SCAN": -13.6, "r²SCAN+rVV10": -12.7, "PBEsol": -12.8, "RPBE": -15.2}}}, "r²SCAN's lowest form": {"form": "The guest lies 1.69 Å from the nearest site, which is one of Al.", "guest's nearest atoms' distances, Å": {"Al": [2.28, 2.28], "Sc": [2.46, 2.46, 2.46, 2.46]}, "guest's Bader charge, e": -1.39, "guest's Bader volume, Å³": 19.4, "quanta of the guest's vibrations, meV": [36, 38, 38], "relaxation volume, Å³": 23.8, "strain energy of the fixed cell, eV": 0.07, "atoms around the guest (x y z from it, Å)": "Al 0.00 2.28 0.00; Al 0.00 -2.28 0.00; Sc -1.74 0.00 1.74; Sc 1.74 0.00 -1.74; Sc -1.74 0.00 -1.74; Sc 1.74 0.00 1.74; Al 0.00 -1.74 3.34; Al -3.34 -1.74 0.00"}}, "at the Al vacancy": {"lone vacancy's formation energy, eV": {"r²SCAN": 1.44, "r²SCAN+rVV10": 1.51, "PBEsol": 1.54, "RPBE": 1.26}, "solution energy, with the making of the vacancy, eV": {"from Cl₂ gas": {"static": {"r²SCAN": 0.19, "r²SCAN+rVV10": 0.06, "PBEsol": 0.18, "RPBE": 0.52}, "with zero-point energies": {"r²SCAN": 0.22, "r²SCAN+rVV10": 0.09, "PBEsol": 0.21, "RPBE": 0.55}}, "from HCl, leaving H₂": {"static": {"r²SCAN": 1.17, "r²SCAN+rVV10": 1.03, "PBEsol": 1.12, "RPBE": 1.43}, "with zero-point energies": {"r²SCAN": 1.17, "r²SCAN+rVV10": 1.03, "PBEsol": 1.12, "RPBE": 1.43}}}, "binding energy, eV": {"static": {"r²SCAN": 2.1, "r²SCAN+rVV10": 2.13, "PBEsol": 2.08, "RPBE": 2.01}, "with zero-point energies": {"r²SCAN": 2.11, "r²SCAN+rVV10": 2.14, "PBEsol": 2.09, "RPBE": 2.02}}, "agreement": "r²SCAN, r²SCAN+rVV10, PBEsol and RPBE put the static binding energy from 2.01 to 2.13 eV, a spread of 6% of r²SCAN's value.", "log₁₀ of the vacancies per host atom that would trap half of the guests": {"100 °C": {"r²SCAN": -29.2, "r²SCAN+rVV10": -29.6, "PBEsol": -28.9, "RPBE": -28.0}, "400 °C": {"r²SCAN": -16.6, "r²SCAN+rVV10": -16.8, "PBEsol": -16.4, "RPBE": -15.9}, "800 °C": {"r²SCAN": -10.7, "r²SCAN+rVV10": -10.8, "PBEsol": -10.6, "RPBE": -10.3}}, "in r²SCAN": {"form": "The guest lies 1.21 Å from the nearest site, which is one of Al. Site with no atom of its own within 0.7 Å: Al (1.2 Å from the guest).", "guest's nearest atoms' distances, Å": {"Al": [2.41], "Sc": [2.48, 2.48, 2.48, 2.48]}, "guest's Bader charge, e": -1.15, "guest's Bader volume, Å³": 20.8, "quanta of the guest's vibrations, meV": [22, 37, 37], "relaxation volume, Å³": 12.9, "strain energy of the fixed cell, eV": 0.02, "atoms around the guest (x y z from it, Å)": "Al -2.41 0.00 0.00; Sc -0.43 1.73 -1.73; Sc -0.43 -1.73 -1.73; Sc -0.43 1.73 1.73; Sc -0.43 -1.73 1.73; Al 1.23 -3.39 0.00; Al 1.23 0.00 3.39; Al 1.23 0.00 -3.39"}}, "at the Sc vacancy": {"lone vacancy's formation energy, eV": {"r²SCAN": 1.27, "r²SCAN+rVV10": 1.33, "PBEsol": 1.32, "RPBE": 1.06}, "solution energy, with the making of the vacancy, eV": {"from Cl₂ gas": {"static": {"r²SCAN": 1.02, "r²SCAN+rVV10": 0.91, "PBEsol": 0.96, "RPBE": 1.24}, "with zero-point energies": {"r²SCAN": 1.05, "r²SCAN+rVV10": 0.94, "PBEsol": 0.99, "RPBE": 1.27}}, "from HCl, leaving H₂": {"static": {"r²SCAN": 2.0, "r²SCAN+rVV10": 1.87, "PBEsol": 1.89, "RPBE": 2.15}, "with zero-point energies": {"r²SCAN": 1.99, "r²SCAN+rVV10": 1.87, "PBEsol": 1.89, "RPBE": 2.15}}}, "binding energy, eV": {"static": {"r²SCAN": 1.1, "r²SCAN+rVV10": 1.11, "PBEsol": 1.08, "RPBE": 1.09}, "with zero-point energies": {"r²SCAN": 1.11, "r²SCAN+rVV10": 1.12, "PBEsol": 1.09, "RPBE": 1.1}}, "agreement": "r²SCAN, r²SCAN+rVV10, PBEsol and RPBE put the static binding energy from 1.08 to 1.11 eV, a spread of 3% of r²SCAN's value.", "log₁₀ of the vacancies per host atom that would trap half of the guests": {"100 °C": {"r²SCAN": -16.3, "r²SCAN+rVV10": -16.5, "PBEsol": -16.0, "RPBE": -16.2}, "400 °C": {"r²SCAN": -9.7, "r²SCAN+rVV10": -9.8, "PBEsol": -9.5, "RPBE": -9.6}, "800 °C": {"r²SCAN": -6.6, "r²SCAN+rVV10": -6.7, "PBEsol": -6.5, "RPBE": -6.6}}, "in r²SCAN": {"form": "The guest lies 1.21 Å from the nearest site, which is one of Al. Site with no atom of its own within 0.7 Å: Al (1.2 Å from the guest). An atom of Al (3.4 Å from the guest) stands on a site of Sc.", "guest's nearest atoms' distances, Å": {"Al": [2.43], "Sc": [2.48, 2.48, 2.5, 2.5]}, "guest's Bader charge, e": -1.15, "guest's Bader volume, Å³": 20.6, "quanta of the guest's vibrations, meV": [22, 35, 38], "relaxation volume, Å³": 6.8, "strain energy of the fixed cell, eV": 0.01, "atoms around the guest (x y z from it, Å)": "Al 0.02 2.43 -0.02; Sc 1.73 0.41 -1.73; Sc -1.73 0.45 1.73; Sc 1.77 0.47 1.70; Sc -1.70 0.47 -1.77; Al 1.50 -2.70 -1.50; Al -3.36 -1.21 -0.03; Al 0.03 -1.21 3.36"}}}, "run_times": ["a perfect crystal, relaxed in r²SCAN in VASP, 4 runs (1 to 2 atoms): 33 to 265 s each on 32 vCPUs (AMD EPYC, Intel Xeon).", "a perfect crystal, relaxed in PBEsol in VASP, 3 runs (1 to 2 atoms): 27 to 106 s each on 32 vCPUs (AMD EPYC).", "a perfect crystal, relaxed in RPBE in VASP, 3 runs (1 to 2 atoms): 27 to 97 s each on 32 vCPUs (AMD EPYC).", "a perfect crystal, relaxed in r²SCAN+rVV10 in VASP, 3 runs (1 to 2 atoms): 52 to 306 s each on 32 vCPUs (AMD EPYC).", "a reference gas, relaxed in r²SCAN in VASP, with its vibrations, 3 runs (2 atoms): 197 to 272 s each on 16 vCPUs (AMD EPYC).", "a reference gas, relaxed in PBEsol in VASP, with its vibrations, 3 runs (2 atoms): 118 to 195 s each on 16 vCPUs (AMD EPYC).", "a reference gas, relaxed in RPBE in VASP, with its vibrations, 3 runs (2 atoms): 90 to 118 s each on 16 vCPUs (AMD EPYC).", "a reference gas, relaxed in r²SCAN+rVV10 in VASP, with its vibrations, 3 runs (2 atoms): 550 to 918 s each on 16 vCPUs (AMD EPYC).", "single points in r²SCAN and r²SCAN+rVV10 in VASP, with Bader charges by critic2, and r²SCAN's levels on the fine mesh, 7 runs (107 to 109 atoms): 3,251 to 9,719 s each on 32 vCPUs (AMD EPYC, Intel Xeon).", "a PBEsol single point in VASP, on the coarse mesh, 7 runs (107 to 109 atoms): 797 to 1,284 s each on 16 vCPUs (AMD EPYC, Intel Xeon).", "a RPBE single point in VASP, on the coarse mesh, 7 runs (107 to 109 atoms): 840 to 1,120 s each on 16 vCPUs (AMD EPYC, Intel Xeon).", "a search for forms and paths with the learned potential PET-OMat-S 1.0, which only proposes structures (109 atoms): 288 s on 8 vCPUs (AMD EPYC).", "a search for forms and paths with the learned potential PET-MAD-S 1.6, which only proposes structures (109 atoms): 321 s on 8 vCPUs (AMD EPYC).", "the choice of the next runs, with any further paths from the learned potential PET-OMat-S 1.0, 3 runs: 2 s each on 4 vCPUs (AMD EPYC).", "a r²SCAN single point in VASP, to screen a proposed structure, 19 runs (107 to 109 atoms): 636 to 3,762 s each on 16 vCPUs (AMD EPYC, Intel Xeon).", "a r²SCAN relaxation in VASP, with the guest's force constants, 6 runs (108 to 109 atoms): 2,915 to 9,106 s each on 32 vCPUs (AMD EPYC, Intel Xeon).", "a r²SCAN search for a saddle in VASP, with the guest's force constants and a descent to its ends (109 atoms): 9,963 s on 32 vCPUs (AMD EPYC).", "PBEsol single points in VASP, with and without spin, 4 runs (108 to 109 atoms): 2,042 to 3,063 s each on 16 vCPUs (AMD EPYC).", "a search for single sites' forms with the learned potential PET-MAD-S 1.6, which only proposes structures, 2 runs (107 atoms): 160 to 167 s each on 4 vCPUs (AMD EPYC).", "a search for single sites' forms with the learned potential PET-OMat-S 1.0, which only proposes structures, 2 runs (107 atoms): 100 to 107 s each on 4 vCPUs (AMD EPYC).", "a r²SCAN relaxation in VASP, 2 runs (107 atoms): 1,188 to 1,536 s each on 32 vCPUs (AMD EPYC, Intel Xeon).", "a search for the guest's forms at a vacancy with the learned potential PET-OMat-S 1.0, which only proposes structures, 4 runs (108 atoms): 80 to 179 s each on 8 vCPUs (AMD EPYC).", "a search for the guest's forms at a vacancy with the learned potential PET-MAD-S 1.6, which only proposes structures, 2 runs (108 atoms): 183 to 231 s each on 8 vCPUs (AMD EPYC)."]}